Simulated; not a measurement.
{"series": "Ru clusters on monolayer MoSe₂", "what_changes": "the number of atoms", "about": "These values are gathered from the members' own records, and the series may have further members that aren't given here. A pair of members is compared in the methods that have both. The methods disagree on it if two put it in opposite orders, each by more than any stated margin, and it's otherwise too close to tell if one is within that margin. Signs are counted likewise. A percentage is null where the mean size is within the margin. Agreement between methods doesn't show that they're right.", "quantities": [{"quantity": "heaped less flat, for the whole cluster (positive if flat is lower), in eV", "methods_and_checks": ["Slab DFT in our DFT code, on the lowest flat and heaped clusters that a search with learned potentials and DFT found. Each semilocal method relaxed those, and any hybrid's or VASP's values are single points. A positive binding is a gain. One that breaks or much stretches a bond of the slab counts as reacted, and is used only where no other was found, or where most clusters react. A cluster is heaped if an atom sits on top of others, or stands over 1.2 Å above one and clearly further from the slab, so an upright one counts. Any other is called flat, and can be tilted, puckered or even three-dimensional. Either may be a saddle. This method missed our own marks against measurements. In r²SCAN+rVV10, dimers' binding on metals had a median error of 47% (0.09 eV; always guessing the measured median gives 34%), too strong in 6 of 14, with the right sign in 10 of 11 changes over 0.1 eV. Lone atoms' binding, nearly all on metals, had a median error of 26% (0.53 eV; always guessing the measured median gives 15%), too strong in 21 of 26, with the right sign in 48 of 62 changes over 0.1 eV. Whether the flat cluster of six is the lower gave the observed wetting in 50 of 59 pairs, and wrongly said 'wets' in 9 and 'does not wet' in 0, while guessing that metals alone are wetted gets 50. No nitride, silica or passivated face was among these. The search can miss a form's lowest cluster, and the slab, its mesh or a sheet's cell can be too small. A search of twice the effort from another seed, on 25 random pairs whose surface mostly stays intact, ended over 0.1 eV lower for 8 of 129 structures and as much higher for 1 (by at most 1.2 eV, or 11% of that one's binding against free atoms). It found 6 forms that the first hadn't, and missed 3. With a denser mesh (and a metal one layer thicker) or a wider sheet, the binding per atom of 12 clusters of four against free atoms moved by at most 0.09 eV (2%). Heaped less flat moved by at most 0.11 eV (10% of its mean size), but for one case whose new search missed the lowest heap, by 2.0 eV."], "members": [{"member": "2 atoms", "note": "Its flat form's atoms differ in height by 0.9 Å, so that form isn't a level layer. A reacted structure lies 2.0 eV lower in r²SCAN+rVV10. Its own record lists doubts.", "r²SCAN+rVV10": 0.49, "HSE06+D3(BJ)": 0.58}, {"member": "3 atoms", "note": "Its own record lists doubts.", "r²SCAN+rVV10": -0.24, "PBEsol": 0.38, "rev-vdW-DF2": 0.06}, {"member": "4 atoms", "note": "Its flat form's atoms differ in height by 0.9 Å, so that form isn't a level layer. Its own record lists doubts.", "r²SCAN+rVV10": -0.95, "PBEsol": -1.06, "rev-vdW-DF2": -0.99, "HSE06+D3(BJ)": -0.71}, {"member": "5 atoms", "note": "Its flat form's atoms differ in height by 1.1 Å, so that form isn't a level layer. Its own record lists doubts.", "r²SCAN+rVV10": -1.73, "PBEsol": -1.3, "rev-vdW-DF2": -1.32}, {"member": "6 atoms", "note": "Its own record lists doubts.", "r²SCAN+rVV10": -2.41, "PBEsol": -2.02, "rev-vdW-DF2": -1.61, "HSE06+D3(BJ)": -2.33}], "agreement": {"margin": 0.05, "all methods": {"on_each_member's_sign": {"agree": 4, "disagree": 1}, "on_each_pair's_order": {"agree": 8, "disagree": 0}}, "PBEsol against r²SCAN+rVV10": {"on_each_member's_sign": {"agree": 3, "disagree": 1}, "on_each_pair's_order": {"agree": 6, "disagree": 0}, "mean_difference": 0.333, "mean_absolute_difference_as_percent_of_the_mean_size": 29.1, "mean_absolute_difference_in_changes_between_members_as_percent_of_their_mean_size": 30.6}, "rev-vdW-DF2 against r²SCAN+rVV10": {"on_each_member's_sign": {"agree": 3, "disagree": 1}, "on_each_pair's_order": {"agree": 6, "disagree": 0}, "mean_difference": 0.367, "mean_absolute_difference_as_percent_of_the_mean_size": 29.1, "mean_absolute_difference_in_changes_between_members_as_percent_of_their_mean_size": 36.1}, "HSE06+D3(BJ) against r²SCAN+rVV10": {"on_each_member's_sign": {"agree": 3, "disagree": 0}, "on_each_pair's_order": {"agree": 3, "disagree": 0}, "mean_difference": 0.137, "mean_absolute_difference_as_percent_of_the_mean_size": 10.6, "mean_absolute_difference_in_changes_between_members_as_percent_of_their_mean_size": 5.5}}}, {"quantity": "binding of the last atom, against a lone adatom, in eV", "methods_and_checks": ["Slab DFT in our DFT code, on the lowest flat and heaped clusters that a search with learned potentials and DFT found. Each semilocal method relaxed those, and any hybrid's or VASP's values are single points. A positive binding is a gain. One that breaks or much stretches a bond of the slab counts as reacted, and is used only where no other was found, or where most clusters react. A cluster is heaped if an atom sits on top of others, or stands over 1.2 Å above one and clearly further from the slab, so an upright one counts. Any other is called flat, and can be tilted, puckered or even three-dimensional. Either may be a saddle. This method missed our own marks against measurements. In r²SCAN+rVV10, dimers' binding on metals had a median error of 47% (0.09 eV; always guessing the measured median gives 34%), too strong in 6 of 14, with the right sign in 10 of 11 changes over 0.1 eV. Lone atoms' binding, nearly all on metals, had a median error of 26% (0.53 eV; always guessing the measured median gives 15%), too strong in 21 of 26, with the right sign in 48 of 62 changes over 0.1 eV. Whether the flat cluster of six is the lower gave the observed wetting in 50 of 59 pairs, and wrongly said 'wets' in 9 and 'does not wet' in 0, while guessing that metals alone are wetted gets 50. No nitride, silica or passivated face was among these. The search can miss a form's lowest cluster, and the slab, its mesh or a sheet's cell can be too small. A search of twice the effort from another seed, on 25 random pairs whose surface mostly stays intact, ended over 0.1 eV lower for 8 of 129 structures and as much higher for 1 (by at most 1.2 eV, or 11% of that one's binding against free atoms). It found 6 forms that the first hadn't, and missed 3. With a denser mesh (and a metal one layer thicker) or a wider sheet, the binding per atom of 12 clusters of four against free atoms moved by at most 0.09 eV (2%). Heaped less flat moved by at most 0.11 eV (10% of its mean size), but for one case whose new search missed the lowest heap, by 2.0 eV."], "members": [{"member": "2 atoms", "note": "Its flat form's atoms differ in height by 0.9 Å, so that form isn't a level layer. A reacted structure lies 2.0 eV lower in r²SCAN+rVV10. Its own record lists doubts.", "r²SCAN+rVV10": 0.54, "PBEsol": 0.44, "rev-vdW-DF2": 0.6, "HSE06+D3(BJ)": 0.33}, {"member": "3 atoms", "note": "Its own record lists doubts.", "r²SCAN+rVV10": 1.79, "PBEsol": 2.57, "rev-vdW-DF2": 2.18}, {"member": "4 atoms", "note": "Its flat form's atoms differ in height by 0.9 Å, so that form isn't a level layer. Its own record lists doubts.", "r²SCAN+rVV10": 2.3, "PBEsol": 2.46, "rev-vdW-DF2": 2.62}, {"member": "5 atoms", "note": "Its flat form's atoms differ in height by 1.1 Å, so that form isn't a level layer. Its own record lists doubts.", "r²SCAN+rVV10": 1.86, "PBEsol": 1.58, "rev-vdW-DF2": 1.73}, {"member": "6 atoms", "note": "Its own record lists doubts.", "r²SCAN+rVV10": 2.34, "PBEsol": 2.5, "rev-vdW-DF2": 2.46}], "agreement": {"margin": 0.05, "all methods": {"on_each_member's_sign": {"agree": 5, "disagree": 0}, "on_each_pair's_order": {"agree": 6, "disagree": 3, "too_close_to_tell": 1}}, "PBEsol against r²SCAN+rVV10": {"on_each_member's_sign": {"agree": 5, "disagree": 0}, "on_each_pair's_order": {"agree": 6, "disagree": 3, "too_close_to_tell": 1}, "mean_difference": 0.144, "mean_absolute_difference_as_percent_of_the_mean_size": 16.8, "mean_absolute_difference_in_changes_between_members_as_percent_of_their_mean_size": 57.9}, "rev-vdW-DF2 against r²SCAN+rVV10": {"on_each_member's_sign": {"agree": 5, "disagree": 0}, "on_each_pair's_order": {"agree": 8, "disagree": 1, "too_close_to_tell": 1}, "mean_difference": 0.152, "mean_absolute_difference_as_percent_of_the_mean_size": 11.6, "mean_absolute_difference_in_changes_between_members_as_percent_of_their_mean_size": 31.6}}}, {"quantity": "energy per atom over the bulk metal, in eV", "methods_and_checks": ["Slab DFT in our DFT code, on the lowest flat and heaped clusters that a search with learned potentials and DFT found. Each semilocal method relaxed those, and any hybrid's or VASP's values are single points. A positive binding is a gain. One that breaks or much stretches a bond of the slab counts as reacted, and is used only where no other was found, or where most clusters react. A cluster is heaped if an atom sits on top of others, or stands over 1.2 Å above one and clearly further from the slab, so an upright one counts. Any other is called flat, and can be tilted, puckered or even three-dimensional. Either may be a saddle. This method missed our own marks against measurements. In r²SCAN+rVV10, dimers' binding on metals had a median error of 47% (0.09 eV; always guessing the measured median gives 34%), too strong in 6 of 14, with the right sign in 10 of 11 changes over 0.1 eV. Lone atoms' binding, nearly all on metals, had a median error of 26% (0.53 eV; always guessing the measured median gives 15%), too strong in 21 of 26, with the right sign in 48 of 62 changes over 0.1 eV. Whether the flat cluster of six is the lower gave the observed wetting in 50 of 59 pairs, and wrongly said 'wets' in 9 and 'does not wet' in 0, while guessing that metals alone are wetted gets 50. No nitride, silica or passivated face was among these. The search can miss a form's lowest cluster, and the slab, its mesh or a sheet's cell can be too small. A search of twice the effort from another seed, on 25 random pairs whose surface mostly stays intact, ended over 0.1 eV lower for 8 of 129 structures and as much higher for 1 (by at most 1.2 eV, or 11% of that one's binding against free atoms). It found 6 forms that the first hadn't, and missed 3. With a denser mesh (and a metal one layer thicker) or a wider sheet, the binding per atom of 12 clusters of four against free atoms moved by at most 0.09 eV (2%). Heaped less flat moved by at most 0.11 eV (10% of its mean size), but for one case whose new search missed the lowest heap, by 2.0 eV."], "members": [{"member": "2 atoms", "note": "Its flat form's atoms differ in height by 0.9 Å, so that form isn't a level layer. A reacted structure lies 2.0 eV lower in r²SCAN+rVV10. Its own record lists doubts.", "r²SCAN+rVV10": 3.95, "PBEsol": 4.21, "rev-vdW-DF2": 4.06}, {"member": "3 atoms", "note": "Its own record lists doubts.", "r²SCAN+rVV10": 3.44, "PBEsol": 3.42, "rev-vdW-DF2": 3.43}, {"member": "4 atoms", "note": "Its flat form's atoms differ in height by 0.9 Å, so that form isn't a level layer. Its own record lists doubts.", "r²SCAN+rVV10": 3.06, "PBEsol": 3.06, "rev-vdW-DF2": 3.01}, {"member": "5 atoms", "note": "Its flat form's atoms differ in height by 1.1 Å, so that form isn't a level layer. Its own record lists doubts.", "r²SCAN+rVV10": 2.92, "PBEsol": 3.02, "rev-vdW-DF2": 2.93}, {"member": "6 atoms", "note": "Its own record lists doubts.", "r²SCAN+rVV10": 2.74, "PBEsol": 2.84, "rev-vdW-DF2": 2.76}], "agreement": {"margin": 0.04, "all methods": {"on_each_member's_sign": {"agree": 5, "disagree": 0}, "on_each_pair's_order": {"agree": 9, "disagree": 0, "too_close_to_tell": 1}}, "PBEsol against r²SCAN+rVV10": {"on_each_member's_sign": {"agree": 5, "disagree": 0}, "on_each_pair's_order": {"agree": 9, "disagree": 0, "too_close_to_tell": 1}, "mean_difference": 0.088, "mean_absolute_difference_as_percent_of_the_mean_size": 3.0, "mean_absolute_difference_in_changes_between_members_as_percent_of_their_mean_size": 22.4}, "rev-vdW-DF2 against r²SCAN+rVV10": {"on_each_member's_sign": {"agree": 5, "disagree": 0}, "on_each_pair's_order": {"agree": 10, "disagree": 0}, "mean_difference": 0.016, "mean_absolute_difference_as_percent_of_the_mean_size": 1.2, "mean_absolute_difference_in_changes_between_members_as_percent_of_their_mean_size": 11.9}}}]}